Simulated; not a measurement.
{"material": "P4₂/mnm MgSb₂O₆(100) on Fm-3m GeTe(100)", "family": "junctions of semiconductors and insulators", "design": {"substrate": "GeTe Fm-3m", "film": "MgSb2O6", "fit": 1}, "method": "One abrupt interface between two stoichiometric slabs in vacuum, at 0 K, with the film strained to the substrate. Each crystal was relaxed beforehand in r²SCAN+rVV10 in VASP. The learned potential PET-MAD ranked its faces and endings, and with D3 chose the arrangement, and but for a ferromagnet set the film's thinning and inner displacements and each slab's far face, which DFT holds as they are. r²SCAN+rVV10 in our DFT code (PAW, 480 eV, dipole correction) relaxed up to 6 Å on each side of the interface, and the same atoms of each slab alone, for up to three pairs of endings. The values are those of the pair with the highest work of separation less what its two cuts cost in the potential. Band edges are those of the unstrained bulk crystals in HSE06, plus any spin–orbit shift from r²SCAN in VASP, lined up by the atoms' potentials in each slab's middle, and followed to the interface along any field there.", "check_against_measurements": {"summary": "The valence offsets were compared with published measurements on 103 pairs, whatever face was measured, and the conduction offsets on 40, many of them derived from measured gaps. They were 0.91 and 0.93 eV off (root mean square). Half of the valence offsets were within 0.38 eV, but 19 missed by over 1 eV, and the worst by 3.9 eV. Sorted afterwards, those with a face that is said to be made neutral by a partly filled plane, or with a warning of a field, did no better than predicting no change, and those with a gap of over 6 eV were about 1.2 eV off. The work and the dipole are unchecked. About a fifth of the library was added after this comparison: most of its magnets, ordered alloys and semimetals, every crystal of over 24 atoms, and those with Pr, Nd or a noble gas.", "properties": {"valence offset": {"bar": "missed, with a mean error in a change of 0.92 eV, against a bar of 0.35 and 1.76 for predicting no change", "least_change_taken_as_resolved": "0.95 eV"}, "conduction offset": {"bar": "missed, with a mean error in a change of 0.70 eV, against a bar of 0.35 and 1.42 for predicting no change", "least_change_taken_as_resolved": "0.95 eV"}}}, "warnings": ["Spin–orbit coupling may close or invert GeTe's gap, which these edges don't allow for, so they may be out by a few tenths of an eV.", "Nothing tests whether the two crystals would react, or whether this interface could be grown. Other faces, endings or oxygen contents can give very different values."], "caution": "Some of these results are doubtful; see the notes after them.", "substrate": {"formula": "GeTe", "space_group": "Fm-3m", "lattice_lengths_A": [5.945, 5.945, 5.945], "face": "(100)", "cells_in_the_ending": 1, "outer_planes_before_relaxing": "GeTe, GeTe at 3.0 Å", "hse06_gap_eV": 0.28, "spin_orbit_coupling_included": true, "bare_ionisation_energy_eV": 4.33, "bare_electron_affinity_eV": 4.04}, "film": {"formula": "MgSb2O6", "space_group": "P4_2/mnm", "lattice_lengths_A": [4.65, 4.65, 9.254], "face": "(100)", "cells_in_the_ending": 1, "outer_planes_before_relaxing": "O₃, MgSb₂ at 0.9 Å, O₃ at 1.8 Å, O₃ at 2.3 Å", "hse06_gap_eV": 3.27, "spin_orbit_coupling_included": true, "bare_ionisation_energy_eV": 9.49, "bare_electron_affinity_eV": 6.22}, "fit": "2 cells of MgSb₂O₆(100) on 5 of GeTe(100), with [010] along [01-3], in 88.3 Å² and 224 atoms; the film is strained by +1.6% and +1.1% in the plane and −1.3% along its normal", "values": {"valence_offset_eV": -3.7, "conduction_offset_eV": -0.71, "work_of_separation_J_per_m2": 0.96, "shortest_distance_across_A": 1.81, "interface_dipole_eV": 1.47, "alignment": "a broken gap (type III), with the lower conduction edge in MgSb₂O₆ and the higher valence edge in GeTe"}, "standard_errors": {"valence_offset_eV": 0.2, "conduction_offset_eV": 0.2}, "definitions": {"valence_offset_eV": "The film's valence edge less the substrate's.", "conduction_offset_eV": "The film's conduction edge less the substrate's.", "work_of_separation_J_per_m2": "The energy to part the interface into two relaxed slabs, with the film still strained.", "shortest_distance_across_A": "The shortest distance between an atom of the substrate and one of the film.", "interface_dipole_eV": "How far joining raises the film's levels against the substrate's, from where a common vacuum level puts them.", "standard_errors": "Rough allowances for tied endings, a field in a slab or charge in r²SCAN's bands. They aren't statistical, and leave out the method's own error."}, "search": ["the learned potential PET-MAD, with D3's dispersion, relaxed 32 placings, and has a work of separation of 1.03 J/m² for this one", "GeTe ends, before relaxing and in one cell of its face, in GeTe, GeTe at 3.0 Å", "MgSb₂O₆ ends, before relaxing and in one cell of its face, in O₃, MgSb₂ at 0.9 Å, O₃ at 1.8 Å, O₃ at 2.3 Å"], "other_endings": [], "bonding": "shortest distance across 1.81 Å (O–Ge, the film's atom first); contacts within 1.17 times their covalent radii and 0.7 Å of both atoms' shortest: O–Ge 5.7 per nm² at 1.81–1.95 Å", "structure": {"cell_A": [[4.204, 8.407, 0.0], [-8.407, 4.204, 0.0], [0.0, 0.0, 56.0]], "symbols": "Ge Te Ge Te Ge Te Ge Te Ge Te Ge Te Ge Te Ge Te Ge Te Ge Te Ge Te Ge Te Ge Te Ge Te Ge Te Ge Te Ge Te Ge Te Ge Te Ge Te Ge Te Ge Te Ge Te Ge Te Ge Te Ge Te Ge Te Ge Te Ge Te Ge Te Ge Te Ge Te Ge Te Ge Te Ge Te Ge Te Ge Te Ge Te Ge Te Ge Te O O O Mg Sb Sb O O O O O O Mg Sb Sb O O O O O O Mg Sb Sb O O O O O O Mg Sb Sb O O O O O O Mg Sb Sb O O O O O O Mg Sb Sb O O O O O O Mg Sb Sb O O O O O O Mg Sb Sb O O O O O O Mg Sb Sb O O O O O O Mg Sb Sb O O O O O O Mg Sb Sb O O O O O O Mg Sb Sb O O O O O O Mg Sb Sb O O O O O O Mg Sb Sb O O O O O O Mg Sb Sb O O O O O O Mg Sb Sb O O O", "substrate_atoms": 80, "positions_from_the_learned_potential_A": [[-2.1, 6.47, 7.35], [-4.2, 4.08, 7.18], [-4.21, 4.3, 10.01], [-2.1, 6.2, 10.13], [-2.1, 6.31, 13.16], [-4.2, 4.2, 13.16], [-4.2, 4.2, 16.13], [-2.1, 6.31, 16.13], [-2.1, 6.31, 19.1], [-4.2, 4.2, 19.1], [-4.2, 4.2, 22.07], [-2.1, 6.31, 22.07], [-1.85, 6.32, 25.23], [-4.18, 4.21, 24.95], [-3.89, 4.49, 28.65], [-1.85, 6.39, 28.0], [-2.1, 10.68, 7.35], [-4.2, 8.29, 7.18], [-4.21, 8.5, 10.01], [-2.1, 10.41, 10.13], [-2.1, 10.51, 13.16], [-4.2, 8.41, 13.16], [-4.2, 8.41, 16.13], [-2.1, 10.51, 16.13], [-2.1, 10.51, 19.1], [-4.2, 8.41, 19.1], [-4.2, 8.41, 22.07], [-2.1, 10.51, 22.07], [-1.86, 10.52, 25.21], [-4.19, 8.4, 24.99], [-3.4, 8.97, 29.49], [-1.81, 10.75, 27.94], [-6.3, 6.47, 7.35], [-4.2, 12.49, 7.18], [-0.0, 0.09, 10.01], [-6.3, 6.2, 10.13], [-6.31, 6.31, 13.16], [0.0, 0.0, 13.16], [0.0, 0.0, 16.13], [-6.31, 6.31, 16.13], [-6.31, 6.31, 19.1], [0.0, 0.0, 19.1], [0.0, 0.0, 22.07], [-6.31, 6.31, 22.07], [-6.03, 6.34, 25.21], [4.18, 8.41, 25.14], [-8.0, 4.31, 27.91], [-6.17, 6.36, 27.91], [2.1, 6.47, 7.35], [0.0, 4.08, 7.18], [-0.0, 4.3, 10.01], [2.1, 6.2, 10.13], [2.1, 6.31, 13.16], [0.0, 4.2, 13.16], [0.0, 4.2, 16.13], [2.1, 6.31, 16.13], [2.1, 6.31, 19.1], [0.0, 4.2, 19.1], [0.0, 4.2, 22.07], [2.1, 6.31, 22.07], [2.26, 6.23, 25.31], [-0.01, 4.18, 24.99], [-0.1, 4.19, 28.42], [2.2, 6.08, 28.04], [-2.1, 2.27, 7.35], [0.0, 8.29, 7.18], [-0.0, 8.5, 10.01], [-2.1, 2.0, 10.13], [-2.1, 2.1, 13.16], [0.0, 8.41, 13.16], [0.0, 8.41, 16.13], [-2.1, 2.1, 16.13], [-2.1, 2.1, 19.1], [0.0, 8.41, 19.1], [0.0, 8.41, 22.07], [-2.1, 2.1, 22.07], [-1.96, 2.13, 25.31], [0.01, 8.42, 24.98], [0.47, 8.14, 28.57], [-2.07, 2.14, 28.08], [-4.04, 8.01, 48.82], [1.31, 5.33, 48.82], [-1.46, 6.47, 48.69], [-5.33, 9.24, 47.86], [0.27, 6.41, 47.72], [-2.55, 7.82, 47.71], [-0.66, 8.09, 46.97], [2.1, 6.76, 46.87], [-3.37, 9.49, 46.87], [-3.15, 6.65, 46.28], [-0.31, 5.23, 46.28], [-5.94, 8.03, 46.32], [-0.06, 9.27, 45.39], [-2.85, 10.71, 45.42], [2.76, 7.91, 45.42], [-4.65, 10.62, 44.53], [0.98, 7.74, 44.5], [-1.92, 9.19, 44.5], [-4.27, 7.75, 44.03], [1.24, 4.99, 44.03], [-1.5, 6.41, 44.0], [-5.31, 9.3, 43.11], [0.3, 6.49, 43.1], [-2.51, 7.9, 43.11], [-0.72, 7.97, 42.21], [2.06, 6.63, 42.18], [-3.46, 9.38, 42.18], [-3.2, 6.63, 41.74], [-0.3, 5.18, 41.74], [-5.97, 7.97, 41.71], [-0.05, 9.3, 40.81], [-2.85, 10.69, 40.81], [2.75, 7.9, 40.81], [-4.64, 10.62, 39.91], [0.99, 7.76, 39.89], [-1.9, 9.21, 39.88], [-4.27, 7.76, 39.45], [1.25, 5.0, 39.44], [-1.49, 6.41, 39.42], [-5.31, 9.3, 38.52], [0.3, 6.49, 38.52], [-2.51, 7.9, 38.52], [-0.72, 7.97, 37.62], [2.06, 6.63, 37.59], [-3.46, 9.38, 37.59], [-3.2, 6.63, 37.15], [-0.3, 5.18, 37.15], [-5.97, 7.97, 37.12], [-0.05, 9.3, 36.22], [-2.85, 10.69, 36.23], [2.75, 7.9, 36.22], [-4.64, 10.64, 35.3], [1.01, 7.79, 35.26], [-1.92, 9.18, 35.3], [-4.3, 7.73, 34.83], [1.25, 5.02, 34.83], [-1.43, 6.39, 34.86], [-5.33, 9.31, 33.94], [0.33, 6.52, 33.91], [-2.51, 7.8, 33.98], [-0.72, 7.99, 33.08], [2.01, 6.71, 32.83], [-3.47, 9.33, 33.12], [-3.05, 6.62, 32.5], [-0.3, 5.2, 32.56], [-5.98, 8.12, 32.45], [-0.18, 9.25, 31.69], [-2.87, 10.64, 31.88], [2.63, 8.05, 31.42], [-4.21, 10.36, 30.49], [0.66, 8.11, 30.36], [-1.96, 9.29, 30.74], [-6.14, 3.81, 48.82], [-0.79, 1.13, 48.82], [-3.57, 2.27, 48.69], [-7.44, 5.04, 47.86], [-1.83, 2.21, 47.72], [-4.65, 3.62, 47.71], [-2.76, 3.88, 46.97], [-0.0, 2.56, 46.87], [-5.47, 5.29, 46.87], [-1.05, 10.85, 46.28], [1.79, 9.44, 46.28], [-3.84, 12.23, 46.32], [-2.17, 5.07, 45.39], [-4.95, 6.51, 45.42], [0.65, 3.7, 45.42], [-6.75, 6.41, 44.53], [-1.12, 3.54, 44.5], [-4.02, 4.99, 44.5], [-6.37, 3.55, 44.03], [-0.86, 0.79, 44.03], [-3.6, 2.21, 44.0], [-7.41, 5.09, 43.11], [-1.8, 2.29, 43.1], [-4.61, 3.69, 43.11], [-2.82, 3.77, 42.21], [-0.04, 2.42, 42.18], [-5.56, 5.18, 42.18], [-1.09, 10.83, 41.74], [1.8, 9.38, 41.74], [-3.87, 12.17, 41.71], [-2.16, 5.09, 40.81], [-4.95, 6.49, 40.81], [0.64, 3.69, 40.81], [-6.75, 6.41, 39.91], [-1.11, 3.55, 39.89], [-4.01, 5.01, 39.88], [-6.37, 3.56, 39.45], [-0.86, 0.8, 39.44], [-3.59, 2.21, 39.42], [-7.41, 5.09, 38.52], [-1.8, 2.29, 38.52], [-4.61, 3.69, 38.52], [-2.82, 3.77, 37.62], [-0.04, 2.42, 37.59], [-5.56, 5.18, 37.59], [-1.09, 10.83, 37.15], [1.8, 9.38, 37.15], [-3.87, 12.17, 37.12], [-2.16, 5.09, 36.22], [-4.95, 6.49, 36.23], [0.64, 3.69, 36.22], [-6.75, 6.43, 35.29], [-1.11, 3.54, 35.27], [-3.99, 5.03, 35.27], [-6.35, 3.54, 34.78], [-0.87, 0.78, 34.8], [-3.66, 2.25, 34.8], [-7.4, 5.1, 33.89], [-1.87, 2.26, 33.95], [-4.59, 3.79, 33.88], [-2.78, 3.79, 33.01], [-0.15, 2.38, 32.95], [-5.49, 5.25, 32.88], [-1.01, 10.96, 32.41], [1.69, 9.51, 32.46], [-3.79, 12.18, 32.47], [-2.12, 5.07, 31.62], [-4.9, 6.55, 31.4], [0.65, 3.65, 31.75], [-6.96, 6.44, 30.72], [-0.54, 4.23, 30.29], [-3.7, 4.77, 30.4]], "relaxed_positions_A": [[-2.1, 6.47, 7.35], [-4.2, 4.08, 7.18], [-4.21, 4.3, 10.01], [-2.1, 6.2, 10.13], [-2.1, 6.31, 13.16], [-4.2, 4.2, 13.16], [-4.2, 4.2, 16.13], [-2.1, 6.31, 16.13], [-2.1, 6.31, 19.1], [-4.2, 4.2, 19.1], [-4.2, 4.2, 22.07], [-2.1, 6.31, 22.07], [-1.87, 6.34, 25.23], [-4.18, 4.2, 24.97], [-3.91, 4.6, 28.68], [-1.77, 6.49, 28.06], [-2.1, 10.68, 7.35], [-4.2, 8.29, 7.18], [-4.21, 8.5, 10.01], [-2.1, 10.41, 10.13], [-2.1, 10.51, 13.16], [-4.2, 8.41, 13.16], [-4.2, 8.41, 16.13], [-2.1, 10.51, 16.13], [-2.1, 10.51, 19.1], [-4.2, 8.41, 19.1], [-4.2, 8.41, 22.07], [-2.1, 10.51, 22.07], [-1.86, 10.55, 25.19], [-4.2, 8.36, 25.06], [-3.32, 9.07, 29.44], [-1.71, 10.85, 27.94], [-6.3, 6.47, 7.35], [-4.2, 12.49, 7.18], [-0.0, 0.09, 10.01], [-6.3, 6.2, 10.13], [-6.31, 6.31, 13.16], [0.0, 0.0, 13.16], [0.0, 0.0, 16.13], [-6.31, 6.31, 16.13], [-6.31, 6.31, 19.1], [0.0, 0.0, 19.1], [0.0, 0.0, 22.07], [-6.31, 6.31, 22.07], [-6.08, 6.3, 25.24], [4.18, 8.36, 25.17], [-8.03, 4.26, 27.94], [-6.24, 6.35, 27.94], [2.1, 6.47, 7.35], [0.0, 4.08, 7.18], [-0.0, 4.3, 10.01], [2.1, 6.2, 10.13], [2.1, 6.31, 13.16], [0.0, 4.2, 13.16], [0.0, 4.2, 16.13], [2.1, 6.31, 16.13], [2.1, 6.31, 19.1], [0.0, 4.2, 19.1], [0.0, 4.2, 22.07], [2.1, 6.31, 22.07], [2.21, 6.19, 25.3], [-0.02, 4.15, 25.02], [-0.16, 4.2, 28.42], [2.12, 5.96, 28.09], [-2.1, 2.27, 7.35], [0.0, 8.29, 7.18], [-0.0, 8.5, 10.01], [-2.1, 2.0, 10.13], [-2.1, 2.1, 13.16], [0.0, 8.41, 13.16], [0.0, 8.41, 16.13], [-2.1, 2.1, 16.13], [-2.1, 2.1, 19.1], [0.0, 8.41, 19.1], [0.0, 8.41, 22.07], [-2.1, 2.1, 22.07], [-2.01, 2.11, 25.35], [0.02, 8.39, 25.0], [0.55, 8.09, 28.63], [-2.1, 2.11, 28.15], [-4.02, 8.05, 48.82], [1.33, 5.37, 48.82], [-1.44, 6.51, 48.7], [-5.31, 9.28, 47.86], [0.29, 6.45, 47.72], [-2.53, 7.86, 47.72], [-0.63, 8.12, 46.98], [2.12, 6.8, 46.88], [-3.35, 9.53, 46.88], [-3.13, 6.69, 46.28], [-0.29, 5.27, 46.28], [-5.92, 8.07, 46.32], [-0.04, 9.31, 45.39], [-2.83, 10.75, 45.42], [2.78, 7.94, 45.42], [-4.62, 10.66, 44.53], [1.0, 7.78, 44.5], [-1.9, 9.23, 44.5], [-4.25, 7.79, 44.03], [1.27, 5.03, 44.03], [-1.47, 6.45, 44.0], [-5.29, 9.33, 43.11], [0.32, 6.53, 43.11], [-2.49, 7.93, 43.11], [-0.7, 8.01, 42.21], [2.08, 6.67, 42.18], [-3.43, 9.42, 42.18], [-3.17, 6.67, 41.74], [-0.28, 5.22, 41.74], [-5.95, 8.01, 41.71], [-0.03, 9.33, 40.81], [-2.83, 10.73, 40.82], [2.77, 7.93, 40.81], [-4.62, 10.65, 39.92], [1.01, 7.79, 39.89], [-1.88, 9.25, 39.89], [-4.24, 7.8, 39.45], [1.27, 5.04, 39.45], [-1.47, 6.45, 39.42], [-5.29, 9.33, 38.52], [0.32, 6.53, 38.52], [-2.49, 7.93, 38.52], [-0.7, 8.01, 37.62], [2.08, 6.67, 37.59], [-3.43, 9.42, 37.59], [-3.17, 6.67, 37.15], [-0.28, 5.22, 37.15], [-5.95, 8.01, 37.13], [-0.03, 9.33, 36.23], [-2.83, 10.73, 36.23], [2.77, 7.93, 36.22], [-4.63, 10.66, 35.33], [1.02, 7.8, 35.3], [-1.91, 9.21, 35.32], [-4.27, 7.76, 34.85], [1.27, 5.05, 34.86], [-1.42, 6.43, 34.88], [-5.31, 9.35, 33.93], [0.35, 6.55, 33.92], [-2.49, 7.84, 33.98], [-0.69, 8.04, 33.11], [2.03, 6.76, 32.89], [-3.44, 9.37, 33.13], [-3.01, 6.66, 32.53], [-0.27, 5.24, 32.57], [-5.98, 8.18, 32.45], [-0.15, 9.29, 31.7], [-2.83, 10.68, 31.88], [2.64, 8.07, 31.44], [-4.15, 10.44, 30.48], [0.72, 8.05, 30.45], [-1.91, 9.34, 30.76], [-6.12, 3.84, 48.82], [-0.77, 1.16, 48.82], [-3.54, 2.31, 48.7], [-7.41, 5.07, 47.86], [-1.81, 2.24, 47.72], [-4.63, 3.65, 47.72], [-2.73, 3.92, 46.98], [0.02, 2.59, 46.88], [-5.45, 5.33, 46.88], [-1.03, 10.89, 46.28], [1.81, 9.47, 46.28], [-3.82, 12.27, 46.32], [-2.14, 5.11, 45.39], [-4.93, 6.54, 45.42], [0.68, 3.74, 45.42], [-6.73, 6.45, 44.53], [-1.1, 3.57, 44.5], [-4.0, 5.02, 44.5], [-6.35, 3.59, 44.03], [-0.84, 0.83, 44.03], [-3.58, 2.24, 44.0], [-7.39, 5.13, 43.11], [-1.78, 2.32, 43.11], [-4.59, 3.73, 43.11], [-2.8, 3.8, 42.21], [-0.02, 2.46, 42.18], [-5.54, 5.22, 42.18], [-1.07, 10.87, 41.74], [1.82, 9.42, 41.74], [-3.85, 12.21, 41.71], [-2.13, 5.13, 40.81], [-4.93, 6.53, 40.82], [0.67, 3.73, 40.81], [-6.72, 6.45, 39.92], [-1.09, 3.59, 39.89], [-3.98, 5.04, 39.89], [-6.35, 3.59, 39.45], [-0.83, 0.84, 39.45], [-3.57, 2.25, 39.42], [-7.39, 5.13, 38.52], [-1.78, 2.32, 38.52], [-4.59, 3.73, 38.52], [-2.8, 3.8, 37.62], [-0.02, 2.46, 37.59], [-5.54, 5.22, 37.59], [-1.07, 10.87, 37.15], [1.82, 9.42, 37.15], [-3.85, 12.21, 37.13], [-2.13, 5.13, 36.23], [-4.93, 6.53, 36.23], [0.67, 3.73, 36.22], [-6.73, 6.45, 35.32], [-1.1, 3.57, 35.31], [-3.97, 5.06, 35.3], [-6.32, 3.58, 34.82], [-0.86, 0.81, 34.83], [-3.63, 2.29, 34.82], [-7.37, 5.13, 33.88], [-1.84, 2.3, 33.96], [-4.56, 3.83, 33.89], [-2.75, 3.84, 33.04], [-0.13, 2.43, 33.0], [-5.46, 5.29, 32.92], [-0.99, 10.98, 32.46], [1.72, 9.55, 32.49], [-3.76, 12.19, 32.53], [-2.1, 5.11, 31.61], [-4.89, 6.57, 31.4], [0.67, 3.68, 31.75], [-6.94, 6.42, 30.81], [-0.56, 4.21, 30.33], [-3.77, 4.84, 30.47]], "largest_force_eV_per_A": 0.058}, "notes_on_the_results": {"known_limit": "The crystals have begun to react or mix, which the values include, where atoms have lost at least half of their shortest bonds to their own crystal and are bonded to the other: 1 O of MgSb₂O₆ (from Sb to Ge). Our DFT code often warns that a k-mesh, which is shifted off Γ, lacks the crystal's symmetry. For 107 bulk crystals with that warning, the HSE06 gaps were within 0.1 eV of VASP's. Its effect on the slabs is untested.", "warnings": ["In r²SCAN's narrower gaps the two crystals' bands overlap, so charge that passes between them may make the offsets too small.", "The interface has rearranged, moving an atom of Ge in GeTe by 1.8 Å. The work includes that, and another search could end elsewhere."]}, "run_times": ["structure search with the learned potential PET-MAD and D3 (224 atoms): 473 s on 16 vCPUs (Intel Xeon).", "r²SCAN+rVV10 potentials and edges of a bulk crystal in our DFT code, 2 runs (2 to 18 atoms): 3 to 7 s each on 16 vCPUs (AMD EPYC).", "HSE06 band edges of a bulk crystal in our DFT code, 2 runs (2 to 18 atoms): 5 to 8 s each on 16 vCPUs (AMD EPYC).", "r²SCAN+rVV10 relaxation of a slab in our DFT code, 3 runs (80 to 224 atoms): 84 to 861 s each on 16 vCPUs (AMD EPYC, Intel Xeon).", "r²SCAN+rVV10 single point of a slab in our DFT code, 3 runs (80 to 224 atoms): 34 to 216 s each on 16 vCPUs (AMD EPYC)."]}